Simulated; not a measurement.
{"formula": "Fr3Mg2H7", "space_group": "I4/mmm", "property": "effective masses", "method": {"name": "r²SCAN without spin–orbit coupling or phonons, as the bare bands' conductivity masses, averaged over each edge's carriers at 300 K", "program": "The DFT code and BoltzTraP2 26.3.1", "known_error": "In our tests against HSE06 with spin–orbit coupling, r²SCAN's mean masses were 8% off for the electrons of 12 semiconductors and 13% off for the holes of nine, which were mostly too light."}, "notes": ["A carrier's mass is the harmonic mean over directions.", "The distance to the next band is the least at one k-point, among the states within 0.1 eV of the edge.", "Spin–orbit coupling on its heavy atoms can change the masses markedly.", "Coordinates of k are in the reciprocal axes of the conventional cell.", "The remaining notes are on the crystal's structure and ground state.", "Nearly all the compounds of Fr from which the hull is built are copies of like elements' compounds, so a missing competing phase is likelier than usual.", "The gap in r²SCAN is typically 20 to 30% too narrow, by our tests."], "structure": {"cell": {"a": 4.337, "c": 23.854}, "sites": [["Fr", "2a", 0, 0, 0], ["Fr", "4e", 0, 0, 0.1842], ["Mg", "4e", 0, 0, 0.4101], ["H", "2b", 0, 0, 0.5], ["H", "4e", 0, 0, 0.3295], ["H", "8g", 0, 0.5, 0.0912]], "relaxed_in": "r²SCAN", "starting_structure": "a guess, made by putting other elements into another crystal's structure, with its cell estimated from like compounds, by learned potentials and a fit to DFT's volumes"}, "values": {"electron_mass_mₑ": 0.71, "electron_masses_by_direction_mₑ": {"in the ab plane": 0.49, "along c": 13}, "electron_density_of_states_mass_mₑ": 1.2, "effective_density_of_conduction_states_at_300_K_per_cm3": 3.3e+19, "conduction_bottom_at": "zone-boundary point k = (0.5, 0.5, 0.5)", "distance_to_the_next_conduction_band_eV": 1.0, "hole_mass_mₑ": 1.2, "hole_masses_by_direction_mₑ": {"in the ab plane": 0.85, "along c": 6.2}, "hole_density_of_states_mass_mₑ": 3.5, "effective_density_of_valence_states_at_300_K_per_cm3": 1.6e+20, "valence_top_at": "near k = (0.46, 0, 0)", "distance_to_the_next_valence_band_eV": 0.11}, "ground_state": {"method": "r²SCAN", "program": "dft", "energy_above_hull_meV_per_atom": 52, "magnetic_order": "none"}, "run_times": {"this_property": ["r²SCAN single point with band energies, 2 runs (12 atoms, 49 k-points): 12 s (bands at 35 k-points) and 17 s (bands at 44 k-points) on 4 vCPUs (Intel Xeon).", "r²SCAN single point with band energies, 4 runs (12 atoms, 49 k-points): from 9 s (bands at 189 k-points) to 19 s (bands at 320 k-points) on 16 vCPUs, summing to 51 s.", "BoltzTraP2, band interpolation and Boltzmann transport (12 atoms, 5 bands, 483 irreducible k-points): 12 s on 4 vCPUs (Intel Xeon).", "Together these used 16 vCPU-minutes."]}}